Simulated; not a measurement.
{"formula": "ScTlPo2", "space_group": "R-3m", "property": "Bader charges", "method": {"name": "r²SCAN+rVV10, with Bader's analysis of the density", "program": "our DFT code", "known_error": "In our tests on over 100 crystals, our DFT code's and VASP's mean charges of an element differed by 0.01 e in the median, and by about 0.3 e at most, in perchlorates, where our DFT code's match a calculation with all the electrons."}, "notes": ["A Bader charge is not an oxidation state: in a salt it's usually smaller, and in an alloy it also counts how the atoms share the space.", "Our own script averages the atoms' charges, and gives any maximum of the density on a bond between two like atoms of a non-metal or metalloid to those atoms.", "Electrons between the atoms, as in an electride, count as an atom's unless the density has a maximum there.", "The values leave out spin–orbit coupling.", "The remaining notes are on the crystal's structure and ground state.", "Nearly all the compounds of Po from which the hull is built are copies of like elements' compounds, so a missing competing phase is likelier than usual."], "caution": "The crystal's structure or ground state is in some doubt; see the notes after the results.", "values": {"mean_charges_e": {"Sc": 1.62, "Tl": 0.43, "Po": -1.03}, "mean_basin_volumes_Å3": {"Sc": 12.8, "Tl": 32.0, "Po": 44.1}}, "structure": {"cell": {"a": 4.334, "c": 24.534}, "sites": [["Sc", "3a", 0, 0, 0], ["Tl", "3b", 0, 0, 0.5], ["Po", "6c", 0, 0, 0.2637]], "relaxed_in": "r²SCAN+rVV10", "starting_structure": "a guess, made by putting other elements into another crystal's structure, with its cell estimated from like compounds, by learned potentials and a fit to DFT's volumes"}, "ground_state": {"method": "r²SCAN+rVV10", "program": "our DFT code", "energy_above_hull_meV_per_atom": 0, "magnetic_order": "none"}, "notes_on_the_results": {"notes": ["The remaining notes are on the crystal's structure and ground state.", "The ground state's bands, in r²SCAN+rVV10, touch or overlap only slightly, and that functional can close a real gap.", "Spin–orbit coupling takes the ground state's density of states at the Fermi level from 0.02 to 0.27 per eV per atom."]}, "run_times": {"this_property": ["Our DFT code, r²SCAN+rVV10 single point with Bader charges (4 atoms, 1,728 k-points): 35 s on 4 vCPUs (Intel Xeon)."]}}